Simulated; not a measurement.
{"material": "Cmcm ZrSi₂(001) on P-3m1 GeSb₄Te₇(0001)", "family": "metals on semiconductors and insulators", "design": {"substrate": "GeSb4Te7", "film": "ZrSi2", "fit": 1}, "method": "Our DFT code. r²SCAN+rVV10 with PAW at 480 eV and a dipole correction, on two stoichiometric slabs that meet at one interface, in vacuum. A metal's slab is about 12 Å thick, and another's about 18 to 22 Å, or less in the densest crystals. The learned potential PET-MAD, with D3, thins the strained film, relaxes each slab's far face, and searches the placings of a few stored endings. It moves a magnetic metal, and some other magnets, only as a whole, and those thin as a usual metal does. For up to three pairs of endings, DFT then relaxes up to 6 Å on each side of the interface, with the rest of the film rigid, and the same atoms of each slab alone. The values are those of the pair with the highest work of separation less the cost of its two cuts, which is the potential's less what the bare slabs gain in DFT. Band edges are the unstrained bulk crystals' in HSE06, plus spin–orbit shifts from r²SCAN in VASP where an element is as heavy as Cu (in a magnet, only with Se, Br, Te or I). They are lined up by the atoms' potentials in each slab's middle, and followed to the interface along any field there. Where a metal's carriers enter r²SCAN's own bands, they are read just behind the relaxed atoms. The crystals were relaxed once beforehand in VASP's r²SCAN+rVV10, and PET-MAD ranked their faces.", "check_against_measurements": {"summary": "The barriers were compared with published measurements on 249 pairs, whatever face was measured and with a pair's two barriers related by its measured gap, and were 0.45 eV off for electrons and 0.53 for holes (root mean square), with the largest misses on wide gaps. Their differences between two substrates under one metal beat predicting none, though for electrons only narrowly without the gaps of over 5 eV, but those between two metals on one substrate didn't: they were 0.44 eV off against 0.38, though 70% of those measured at 0.2 eV or more had the right sign. The works were compared with those of 62 pairs, mostly from liquid drops on ceramics or glass and then raised by 28% (the median by which the solid metals' calculated surface energies exceed their liquids' measured surface tensions), and were 0.76 J/m² too high on average, most of all on nitrides, SiC and diamond, and their differences were worse than predicting none (1.04 against 0.54 J/m²). The dipole is unchecked. Where two metals' barriers were calculated to differ by 0.65 eV or more, the measured difference was typically a third of that, so a ranking of metals is the calculation's, and may not hold in real contacts. The 25 electron barriers that were calculated at 0.6 eV or less, with 1.5 eV or more for holes, were 0.5 eV too low on average. About a fifth of the library was added after this comparison: most of its magnets, ordered alloys and semimetals, every crystal of over 24 atoms, and those with Pr, Nd or a noble gas. Eleven electron barriers with those metals, seven of them Cr's, were then 0.77 eV off, or 0.43 without Cr on BN, which was 2.2 eV too low. Three more were stopped unfinished.", "properties": {"electron barrier": {"bar": "missed, with an error in a change of substrate of 0.63 eV, against a bar of 0.40 and 1.31 for predicting no change", "least_change_taken_as_resolved": "0.65 eV"}, "hole barrier": {"bar": "missed, with an error in a change of substrate of 0.80 eV, against a bar of 0.40 and 1.71 for predicting no change", "least_change_taken_as_resolved": "0.8 eV"}}, "failed": {"a barrier's change between two metals on one substrate": "an error of 0.44 eV, against a bar of 0.40 and 0.38 for predicting no change", "work of separation": "an error in a change of 1.04 J/m², against a bar of 0.45 and 0.54 for predicting no change"}}, "known_limit": "Against measurements of liquid metals on crystals with a gap, this method's works of separation did worse than predicting no change. They are those of ideal, clean faces, and can be many times the measured ones, above all on diamond, SiC and nitrides.", "no_result": "The band edges of bulk GeSb₄Te₇ couldn't be calculated, so no DFT was run on the interface. The electrons did not reach self-consistency.", "run_times": ["structure search with the learned potential PET-MAD and D3 (168 atoms): 250 s on 16 vCPUs (AMD EPYC).", "r²SCAN+rVV10 potentials and edges of a bulk crystal in our DFT code (12 atoms): 17 s on 16 vCPUs (AMD EPYC).", "HSE06 band edges of a bulk crystal in our DFT code (12 atoms): 36 s on 16 vCPUs (AMD EPYC).", "a step, with no result: 393 s on 16 vCPUs (AMD EPYC)."]}